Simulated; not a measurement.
{"material": "Cmc2₁ Ca₃Ti₂O₇(100) on I4/mmm Sr₂ZnN₂(001)", "family": "junctions of semiconductors and insulators", "design": {"substrate": "Sr2ZnN2", "film": "Ca3Ti2O7", "fit": 1}, "method": "One abrupt interface between two stoichiometric slabs in vacuum, at 0 K, with the film strained to the substrate. Indices are on the axes of each space group's standard setting. Each crystal was relaxed beforehand in r²SCAN+rVV10 in VASP. The learned potential PET-MAD ranked its faces and endings, and with D3 chose the arrangement, and but for magnetic metals and some other magnets set the film's thinning and inner displacements and each slab's far face, which DFT holds as they are. r²SCAN+rVV10 in our DFT code (PAW, 480 eV, dipole correction) relaxed up to 6 Å on each side of the interface, and the same atoms of each slab alone, for up to three pairs of endings. The values are those of the pair with the highest work of separation less the cost of its two cuts, which is the potential's less what the bare slabs gain in DFT. Band edges are those of the unstrained bulk crystals in HSE06, plus any spin–orbit shift from r²SCAN in VASP, lined up by the atoms' potentials in each slab's middle, and followed to the interface along any field there.", "check_against_measurements": {"summary": "The valence offsets were compared with published measurements on 103 pairs, whatever face was measured, and the conduction offsets on 40, many of them derived from measured gaps. They were 0.91 and 0.93 eV off (root mean square). Half of the valence offsets were within 0.38 eV, but 19 missed by over 1 eV, and the worst by 3.9 eV. Sorted afterwards, those with a face that is said to be made neutral by a partly filled plane, or with a warning of a field, did no better than predicting no change, and those with a gap of over 6 eV were about 1.2 eV off. The work and the dipole are unchecked. About a fifth of the library was added after this comparison: most of its magnets, ordered alloys and semimetals, every crystal of over 24 atoms, and those with Pr, Nd or a noble gas.", "properties": {"valence offset": {"bar": "missed, with a mean error in a change of 0.92 eV, against a bar of 0.35 and 1.76 for predicting no change", "least_change_taken_as_resolved": "0.95 eV"}, "conduction offset": {"bar": "missed, with a mean error in a change of 0.70 eV, against a bar of 0.35 and 1.42 for predicting no change", "least_change_taken_as_resolved": "0.95 eV"}}}, "known_limit": "Our DFT code often warns that a k-mesh, which is shifted off Γ, lacks the crystal's symmetry. For 107 bulk crystals with that warning, the HSE06 gaps were within 0.1 eV of VASP's. Its effect on the slabs is untested.", "warnings": ["Nothing tests how far the two crystals would react in time, or whether this interface could be grown. Other faces, endings or oxygen contents can give very different values."], "caution": "Some of these results are doubtful; see the notes after them.", "substrate": {"formula": "Sr2ZnN2", "space_group": "I4/mmm", "lattice_lengths_A": [3.841, 3.841, 12.784], "face": "(001)", "cells_in_the_ending": 1, "outer_planes_before_relaxing": "SrN, Zn at 2.0 Å", "on_the_relaxed_bare_face": "each element's outermost atom lies at a depth of 0.0 Å for Sr, 0.2 Å for N and 2.1 Å for Zn", "hse06_gap_eV": 1.62, "r2scan_rvv10_gap_without_spin_orbit_coupling_eV": 1.08, "spin_orbit_coupling_included": true, "bare_ionisation_energy_eV": 2.22, "bare_electron_affinity_eV": 0.59}, "film": {"formula": "Ca3Ti2O7", "space_group": "Cmc2_1", "lattice_lengths_A": [19.41, 5.4, 5.436], "face": "(100)", "cells_in_the_ending": 1, "outer_planes_before_relaxing": "Ca₂O₂, Ti₂O₂ at 1.8 Å, O₂ at 2.2 Å", "on_the_relaxed_bare_face": "each element's outermost atom lies at a depth of 0.0 Å for O, 0.2 Å for Ca and 1.9 Å for Ti", "note": "The lattice lengths are the unstrained crystal's, and the bare levels the strained film's.", "hse06_gap_eV": 4.03, "r2scan_rvv10_gap_without_spin_orbit_coupling_eV": 2.87, "spin_orbit_coupling_included": false, "bare_ionisation_energy_eV": 5.41, "bare_electron_affinity_eV": 1.38}, "fit": "1 cell of Ca₃Ti₂O₇(100) on 2 of Sr₂ZnN₂(001), with [001] along [1-10], in 29.5 Å² and 88 atoms; the film is strained by +0.6% and −0.1% in the plane and −0.1% along its normal", "values": {"valence_offset_eV": -2.23, "conduction_offset_eV": 0.18, "work_of_separation_J_per_m2": 1.87, "shortest_distance_across_A": 2.33, "interface_dipole_eV": 0.97, "alignment": "straddling (type I), with the lower conduction edge in Sr₂ZnN₂ and the higher valence edge in Sr₂ZnN₂"}, "standard_errors": {}, "definitions": {"valence_offset_eV": "The film's valence edge less the substrate's.", "conduction_offset_eV": "The film's conduction edge less the substrate's.", "work_of_separation_J_per_m2": "The energy to part the interface into two relaxed slabs, with the film still strained.", "shortest_distance_across_A": "The shortest distance between an atom of the substrate and one of the film.", "interface_dipole_eV": "How far joining raises the film's levels against the substrate's, from where a common vacuum level puts them."}, "search": ["the learned potential PET-MAD, with D3's dispersion, relaxed 32 placings, and has a work of separation of 1.86 J/m² for this one", "Sr₂ZnN₂ ends, before relaxing and in one cell of its face, in SrN, Zn at 2.0 Å", "Ca₃Ti₂O₇ ends, before relaxing and in one cell of its face, in Ca₂O₂, Ti₂O₂ at 1.8 Å, O₂ at 2.2 Å"], "other_endings": [], "bonding": "shortest distance across 2.33 Å (O–Sr, the film's atom first); contacts within 1.17 times their covalent radii and 0.7 Å of both atoms' shortest: O–Sr 6.8 per nm² at 2.33 Å, Ca–N 6.8 per nm² at 2.51–2.52 Å", "structure": {"cell_A": [[3.841, 3.841, 0.0], [-3.841, 3.841, 0.0], [0.0, 0.0, 56.0]], "symbols": "Sr N Zn N Sr Sr N Zn N Sr Sr N Zn N Sr Sr N Zn N Sr Sr N Zn N Sr Sr N Zn N Sr Sr N Zn N Sr Sr N Zn N Sr O O Ca Ca O O Ti Ti O O Ca Ca O O O O Ti Ti O O Ca Ca O O O O Ca Ca O O Ti Ti O O Ca Ca O O O O Ti Ti O O Ca Ca O O", "substrate_atoms": 40, "positions_from_the_learned_potential_A": [[-3.84, 3.84, 6.64], [-1.92, 5.76, 6.93], [-1.92, 5.76, 8.75], [1.92, 1.92, 10.57], [3.84, 3.84, 10.76], [1.92, 1.92, 13.1], [-0.0, 7.68, 13.3], [3.84, 3.84, 15.12], [3.84, 3.84, 16.95], [1.92, 1.92, 17.14], [3.84, 3.84, 19.49], [1.92, 1.92, 19.69], [1.92, 1.92, 21.51], [1.92, 1.92, 23.34], [3.84, 3.84, 23.54], [-1.92, 5.76, 25.87], [3.83, 3.84, 26.07], [-3.8, 3.83, 27.89], [-3.76, 3.82, 29.7], [-1.89, 5.77, 29.79], [0.01, 3.84, 6.64], [-1.92, 1.92, 6.93], [-1.92, 1.92, 8.75], [1.92, 5.76, 10.57], [-0.0, 3.84, 10.76], [1.92, 5.76, 13.1], [-0.0, 3.84, 13.3], [-0.0, 3.84, 15.12], [-0.0, 3.84, 16.95], [1.92, 5.76, 17.14], [-0.0, 3.84, 19.49], [1.92, 5.76, 19.69], [1.92, 5.76, 21.51], [1.92, 5.76, 23.34], [-0.0, 3.84, 23.54], [1.92, 5.76, 25.87], [-0.0, 3.84, 26.07], [0.01, 3.85, 27.89], [0.03, 3.86, 29.7], [-1.86, 1.9, 29.79], [0.12, 7.26, 49.36], [-0.38, 3.92, 49.36], [-1.69, 5.78, 49.14], [-1.84, 2.1, 49.14], [0.31, 1.84, 47.74], [1.89, 4.11, 47.74], [0.02, 7.65, 47.51], [0.02, 3.8, 47.51], [-0.38, 5.67, 47.21], [-1.97, 3.41, 47.21], [1.77, 5.56, 45.55], [-2.07, 5.54, 45.55], [0.3, 3.55, 45.56], [-0.24, 0.26, 45.56], [-1.96, 3.47, 43.94], [-0.33, 5.68, 43.94], [0.01, 3.78, 43.65], [-0.0, 7.62, 43.65], [1.89, 4.06, 43.41], [0.25, 1.84, 43.41], [-1.83, 2.02, 41.94], [-1.77, 5.78, 41.94], [-0.34, 3.94, 41.74], [0.14, 7.29, 41.75], [2.06, 5.37, 39.71], [1.58, 2.02, 39.72], [0.15, 3.86, 39.52], [0.09, 0.1, 39.52], [-1.67, 3.76, 38.05], [-0.04, 5.98, 38.05], [1.92, 5.69, 37.81], [-1.91, 5.7, 37.82], [1.59, 3.76, 37.52], [-0.04, 1.55, 37.52], [-0.15, 7.49, 35.89], [-0.14, 3.62, 35.88], [-1.61, 5.47, 35.89], [-2.17, 2.18, 35.89], [-0.04, 1.52, 34.26], [1.57, 3.75, 34.26], [-1.92, 5.71, 33.98], [1.92, 5.72, 33.97], [-0.03, 6.01, 33.72], [-1.62, 3.75, 33.73], [0.07, 0.13, 32.21], [0.17, 3.85, 32.21], [1.58, 2.0, 32.09], [2.06, 5.38, 32.09]], "relaxed_positions_A": [[-3.84, 3.84, 6.64], [-1.92, 5.76, 6.93], [-1.92, 5.76, 8.75], [1.92, 1.92, 10.57], [3.84, 3.84, 10.76], [1.92, 1.92, 13.1], [0.0, 7.68, 13.3], [3.84, 3.84, 15.12], [3.84, 3.84, 16.95], [1.92, 1.92, 17.14], [3.84, 3.84, 19.49], [1.92, 1.92, 19.69], [1.92, 1.92, 21.51], [1.92, 1.92, 23.34], [3.84, 3.84, 23.54], [-1.92, 5.76, 25.87], [3.85, 3.84, 26.07], [-3.8, 3.82, 27.89], [-3.78, 3.82, 29.7], [-1.9, 5.78, 29.79], [0.01, 3.84, 6.64], [-1.92, 1.92, 6.93], [-1.92, 1.92, 8.75], [1.92, 5.76, 10.57], [-0.0, 3.84, 10.76], [1.92, 5.76, 13.1], [0.0, 3.84, 13.3], [0.0, 3.84, 15.12], [0.0, 3.84, 16.95], [1.92, 5.76, 17.14], [0.0, 3.84, 19.49], [1.92, 5.76, 19.69], [1.92, 5.76, 21.51], [1.92, 5.76, 23.34], [0.0, 3.84, 23.54], [1.93, 5.76, 25.87], [0.0, 3.84, 26.07], [0.01, 3.86, 27.89], [0.02, 3.86, 29.71], [-1.87, 1.91, 29.79], [0.12, 7.26, 49.37], [-0.38, 3.91, 49.37], [-1.69, 5.78, 49.15], [-1.84, 2.1, 49.15], [0.31, 1.84, 47.75], [1.88, 4.11, 47.75], [0.02, 7.64, 47.52], [0.02, 3.8, 47.52], [-0.38, 5.67, 47.22], [-1.97, 3.41, 47.21], [1.77, 5.56, 45.56], [-2.07, 5.54, 45.56], [0.3, 3.55, 45.57], [-0.24, 0.26, 45.57], [-1.96, 3.47, 43.95], [-0.33, 5.68, 43.95], [0.01, 3.78, 43.65], [-0.0, 7.61, 43.66], [1.88, 4.06, 43.42], [0.25, 1.84, 43.42], [-1.84, 2.02, 41.95], [-1.77, 5.78, 41.95], [-0.35, 3.94, 41.75], [0.14, 7.29, 41.75], [2.06, 5.37, 39.72], [1.57, 2.02, 39.72], [0.15, 3.86, 39.52], [0.09, 0.1, 39.53], [-1.67, 3.76, 38.06], [-0.04, 5.98, 38.06], [1.92, 5.69, 37.82], [-1.91, 5.7, 37.82], [1.59, 3.76, 37.53], [-0.04, 1.55, 37.52], [-0.17, 7.49, 35.89], [-0.15, 3.61, 35.89], [-1.62, 5.47, 35.9], [-2.17, 2.18, 35.9], [-0.04, 1.52, 34.26], [1.56, 3.75, 34.26], [-1.92, 5.71, 33.98], [1.91, 5.72, 33.98], [-0.04, 6.02, 33.73], [-1.62, 3.76, 33.73], [0.06, 0.12, 32.22], [0.17, 3.86, 32.22], [1.58, 2.0, 32.1], [2.04, 5.38, 32.1]], "largest_force_eV_per_A": 0.022}, "notes_on_the_results": {"warnings": ["Alone, the slab of Sr₂ZnN₂ has states deep in its gap, as a face that isn't fully reconstructed does. Its bare levels, the dipole and the work may therefore be far from a real surface's, and so may the line-up where the crystals hardly bond."]}, "run_times": ["structure search with the learned potential PET-MAD and D3 (88 atoms): 134 s on 16 vCPUs (AMD EPYC).", "r²SCAN+rVV10 potentials and edges of a bulk crystal in our DFT code, 2 runs (5 to 24 atoms): 4 to 9 s each on 16 vCPUs (AMD EPYC).", "HSE06 band edges of a bulk crystal in our DFT code (5 atoms): 6 s on 16 vCPUs (AMD EPYC).", "HSE06 band edges of a bulk crystal in our DFT code (24 atoms): 19 s on 60 vCPUs (AMD EPYC).", "r²SCAN+rVV10 relaxation of a slab in our DFT code, 3 runs (40 to 88 atoms): 60 to 208 s each on 16 vCPUs (AMD EPYC, Intel Xeon).", "r²SCAN+rVV10 single point of a slab in our DFT code, 3 runs (40 to 88 atoms): 25 to 89 s each on 16 vCPUs (AMD EPYC, Intel Xeon)."]}